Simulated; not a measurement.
{"formula": "Cs3InBr6", "space_group": "P4_2/m", "property": "Bader charges", "method": {"name": "r²SCAN+rVV10, with Bader's analysis of the density", "program": "our DFT code", "known_error": "In our tests on over 100 crystals, our DFT code's and VASP's mean charges of an element differed by 0.01 e in the median, and by about 0.3 e at most, in perchlorates, where our DFT code's match a calculation with all the electrons."}, "notes": ["A Bader charge is not an oxidation state: in a salt it's usually smaller, and in an alloy it also counts how the atoms share the space.", "Our own script averages the atoms' charges, and gives any maximum of the density on a bond between two like atoms of a non-metal or metalloid to those atoms.", "The remaining notes are on the crystal's structure and ground state.", "The gap of a halide in r²SCAN+rVV10 is typically 25 to 35% too narrow, by our tests."], "caution": "The crystal's structure or ground state is in some doubt; see the notes after the results.", "values": {"mean_charges_e": {"Cs": 0.85, "In": 1.54, "Br": -0.68}, "mean_basin_volumes_Å3": {"Cs": 37.5, "In": 15.1, "Br": 38.8}}, "structure": {"cell": {"a": 9.625, "c": 7.876}, "sites": [["Cs", "2a", 0, 0, 0], ["Cs", "4j", 0.4085, 0.2375, 0], ["In", "2c", 0, 0.5, 0], ["Br", "4j", 0.2649, 0.5832, 0], ["Br", "8k", 0.0654, 0.3113, 0.2424]], "relaxed_in": "r²SCAN+rVV10", "starting_structure": "a guess, made by putting other elements into another crystal's structure, and relaxing or resizing it with learned potentials"}, "ground_state": {"method": "r²SCAN+rVV10", "program": "our DFT code", "energy_above_hull_meV_per_atom": 0, "magnetic_order": "none"}, "notes_on_the_results": {"notes": ["The remaining notes are on the crystal's structure and ground state.", "Learned potentials relaxed some other structures of this formula and put them higher, and DFT didn't calculate them, so one may still be lower."]}, "run_times": {"this_property": ["Our DFT code, r²SCAN+rVV10 single point with Bader charges (20 atoms, 54 k-points): 24 s on 16 vCPUs (Intel Xeon)."]}}